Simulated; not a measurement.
{"formula": "GdY7O12", "space_group": "I2_12_12_1", "property": "phonon spectrum", "method": {"name": "harmonic phonons by finite displacements in r²SCAN", "program": "The DFT code for the forces and phonopy 4.13 for the interpolation, with our own scripts for the force constants and sums", "known_error": "In our tests of r²SCAN on magnetic insulators, mostly with a U, the highest optical frequency at Γ, without any longitudinal shift, was typically 1% from the measured one and at worst 35% (17 crystals), and the entropy, which lacks the spins' part, up to 22% too low (4)."}, "notes": ["The force constants are from frozen waves at 5 distinct wavevectors, on a superlattice that is at least 18 Å across.", "The LO–TO splitting is from Born charges and ε∞ found by perturbation theory with PBEsol, on the crystal as relaxed in PBEsol, so the longitudinal modes and the highest frequency are less sure than the rest.", "The optical frequencies at Γ are without the shift of the longitudinal modes.", "The sums over the modes are given whether or not the crystal survives to each temperature, and leave out anharmonicity, thermal expansion and the spins' part.", "An instability between the calculated wavevectors could be missed, as could a weak one to a uniform strain.", "The Debye temperature is that of a Debye spectrum with the same mean frequency, and can lie far from the usual one, which rests on the sound waves.", "The dispersion's lines are in the reciprocal axes of the conventional cell, and run from Γ up to the wave that doubles the primitive cell. A point with * is interpolated, which is least sure for the lowest branches, and can make a real mode imaginary. At ζ = 0 the longitudinal modes have their shift for that direction. Only the lowest and the highest modes are listed, and … stands for the rest.", "Wavevectors q are in the reciprocal axes of the conventional cell.", "The remaining notes are on the crystal's structure and ground state.", "The gap in r²SCAN is typically 20 to 30% too narrow, by our tests.", "r²SCAN can choose the wrong magnetic order, or give one to a crystal that really has none."], "caution": "The crystal's structure or ground state is in some doubt; see the notes after the results.", "values": {"has_imaginary_modes": false, "highest_frequency_cm-1": 608, "optical_frequencies_at_gamma_cm-1": [101, 106, 114, 119, 119, 119, 120, 120, 128, 128, 130, 131, 142, 150, 152, 154, 155, 160, 162, 164, 170, 177, 177, 179, 180, 180, 187, 191, 192, 192, 213, 222, 223, 227, 229, 230, 234, 234, 236, 236, 237, 240, 286, 287, 288, 289, 290, 290, 305, 308, 310, 311, 311, 314, 316, 317, 317, 319, 322, 322, 323, 323, 325, 342, 342, 343, 344, 345, 345, 348, 351, 355, 355, 357, 358, 371, 372, 374, 374, 375, 385, 389, 389, 391, 391, 404, 404, 405, 416, 428, 429, 429, 432, 446, 448, 448, 456, 457, 459, 473, 475, 476, 508, 524, 525, 527, 552, 553, 555, 559, 565, 567, 580, 583, 587, 588, 590], "highest_longitudinal_frequency_at_gamma_cm-1": 605, "frequencies_at_zone_boundary_cm-1": {"q = (1/2, 0, 1/2)": [65, 70, 79, 83, 94, 104, 109, 112, 120, 123, 123, 123, 130, 134, 136, 139, 139, 146, 152, 154, 154, 156, 158, 161, 166, 168, 171, 174, 180, 186, 186, 194, 207, 211, 215, 222, 222, 223, 238, 244, 246, 249, 259, 260, 264, 266, 269, 272, 286, 287, 292, 295, 298, 299, 303, 303, 307, 307, 317, 319, 320, 321, 323, 323, 330, 332, 339, 340, 347, 347, 350, 351, 353, 355, 366, 367, 368, 369, 372, 373, 378, 379, 385, 387, 389, 392, 396, 398, 399, 401, 406, 409, 432, 433, 444, 444, 452, 454, 457, 458, 466, 468, 470, 472, 517, 518, 530, 531, 545, 546, 556, 558, 566, 567, 574, 575, 590, 591, 603, 606], "q = (0, 1/2, 1/2)": [67, 67, 79, 84, 97, 98, 114, 116, 120, 120, 121, 127, 131, 131, 134, 136, 142, 146, 150, 151, 155, 157, 158, 163, 165, 165, 172, 175, 186, 187, 192, 192, 200, 210, 215, 217, 220, 226, 240, 245, 247, 253, 259, 261, 263, 265, 270, 271, 285, 287, 294, 295, 300, 301, 302, 303, 306, 306, 314, 317, 319, 322, 322, 325, 333, 334, 340, 342, 345, 346, 350, 351, 354, 354, 364, 365, 368, 368, 372, 374, 379, 380, 383, 386, 388, 391, 396, 398, 401, 402, 408, 410, 431, 433, 444, 445, 451, 453, 456, 457, 468, 469, 470, 471, 518, 519, 529, 530, 544, 545, 558, 558, 568, 569, 572, 572, 592, 593, 602, 604], "q = (1/2, 1/2, 0)": [67, 67, 80, 82, 98, 101, 110, 116, 117, 119, 119, 122, 129, 136, 137, 137, 142, 148, 152, 154, 157, 158, 159, 160, 167, 169, 174, 175, 176, 182, 187, 189, 206, 209, 216, 220, 223, 226, 243, 243, 243, 254, 258, 258, 263, 267, 268, 271, 284, 287, 295, 296, 299, 300, 302, 302, 305, 306, 317, 317, 319, 321, 325, 326, 332, 333, 341, 342, 346, 348, 351, 351, 352, 355, 364, 367, 367, 369, 371, 373, 380, 381, 386, 386, 390, 391, 395, 397, 399, 399, 408, 408, 432, 432, 444, 445, 451, 452, 456, 458, 467, 468, 470, 471, 518, 518, 530, 531, 544, 545, 560, 560, 565, 567, 572, 574, 592, 592, 603, 603], "q = (0, 0, 1)": [89, 93, 93, 94, 96, 108, 108, 110, 111, 111, 112, 116, 116, 120, 121, 134, 134, 136, 136, 140, 162, 165, 169, 174, 175, 175, 182, 186, 191, 191, 193, 193, 196, 202, 220, 225, 226, 230, 230, 234, 236, 249, 258, 259, 264, 268, 270, 270, 278, 283, 285, 286, 287, 289, 300, 300, 304, 310, 310, 313, 318, 321, 323, 323, 326, 332, 333, 340, 341, 342, 353, 354, 354, 363, 365, 366, 367, 369, 369, 376, 380, 384, 385, 386, 388, 389, 400, 402, 404, 417, 417, 419, 420, 427, 438, 441, 457, 458, 460, 464, 465, 467, 468, 472, 511, 512, 513, 550, 550, 552, 554, 558, 560, 560, 581, 583, 585, 603, 606, 608]}, "dispersion_cm-1": {"(ζ, 0, 0)": {"ζ = 0": [0, 0, 0, 101, 106, 114, 119, 119, 119, 119, 119, 128, 128, 130, 131, 142, 150, 152, 154, "…", 583, 587, 588, 590, 604], "ζ = 1/2*": [56, 57, 94, 98, 100, 103, 107, 110, 117, 120, 123, 124, 129, 131, 131, "…", 583, 585, 597, 600, 607], "ζ = 1": [89, 93, 93, 94, 96, 107, 108, 110, 111, 111, 112, 116, 116, 120, 121, "…", 583, 585, 603, 606, 607]}, "(0, ζ, 0)": {"ζ = 0": [0, 0, 0, 101, 106, 114, 119, 119, 119, 119, 119, 128, 128, 130, 131, 142, 150, 152, 154, "…", 583, 587, 588, 590, 601], "ζ = 1/2*": [56, 57, 96, 96, 102, 110, 110, 111, 113, 116, 117, 119, 129, 130, 130, "…", 582, 586, 597, 601, 604], "ζ = 1": [89, 93, 93, 94, 96, 107, 108, 110, 111, 111, 112, 116, 116, 120, 121, "…", 583, 585, 603, 606, 607]}, "(0, 0, ζ)": {"ζ = 0": [0, 0, 0, 101, 106, 114, 119, 119, 119, 119, 119, 128, 128, 130, 131, 142, 150, 152, 154, "…", 583, 587, 588, 590, 605], "ζ = 1/2*": [56, 56, 95, 100, 103, 105, 109, 112, 115, 116, 120, 120, 123, 128, 132, 137, "…", 584, 584, 595, 602, 607], "ζ = 1": [89, 93, 93, 94, 96, 107, 108, 110, 111, 111, 112, 116, 116, 120, 121, "…", 583, 585, 603, 606, 607]}}, "density_of_states": {"bin_width_cm-1": 40, "percent_of_modes": [0, 2, 6, 11, 8, 6, 7, 11, 11, 11, 5, 8, 1, 5, 5, 1]}, "mean_frequency_cm-1": 316, "mean_frequency_by_element_cm-1": {"Gd": 147, "Y": 198, "O": 399}, "debye_temperature_of_the_mean_frequency_K": 607, "widest_gap_cm-1": 32, "branch_groups": [{"branches": 104, "range_cm-1": [0, 476], "kinetic_energy_percent": {"O": 55, "Y": 40}}, {"branches": 16, "range_cm-1": [508, 608], "kinetic_energy_percent": {"O": 95}}], "zero_point_energy_meV_per_atom": 58.8, "vibrational_free_energy_meV_per_atom": {"50 K": 59, "100 K": 57, "200 K": 48, "298 K": 32, "600 K": -58, "1000 K": -234}, "vibrational_entropy_J_per_K_mol_atoms": {"50 K": 1.0, "100 K": 4.4, "200 K": 12.8, "298 K": 20.2, "600 K": 35.7, "1000 K": 48.0}, "isochoric_heat_capacity_J_per_K_mol_atoms": {"50 K": 2.5, "100 K": 8.0, "200 K": 16.4, "298 K": 20.2, "600 K": 23.6, "1000 K": 24.4}, "isochoric_specific_heat_at_298_K_J_per_g_K": 0.416, "mean_on_site_force_constant_N_per_m": {"Gd": 252, "Y": 245, "O": 162}, "rms_displacement_along_one_axis_at_298_K_Å": {"Gd": 0.062, "Y": 0.063, "O": 0.075}, "rms_displacement_along_one_axis_at_0_K_Å": {"Gd": 0.03, "Y": 0.034, "O": 0.055}, "rms_displacement_by_axis_at_298_K_Å": {"Gd": {"a": 0.062, "b": 0.062, "c": 0.062}, "Y": {"a": 0.063, "b": 0.063, "c": 0.063}, "O": {"a": 0.075, "b": 0.075, "c": 0.075}}}, "structure": {"cell": {"a": 10.63, "b": 10.633, "c": 10.639}, "sites": [["Gd", "4c", 0, 0.25, 0.2181], ["Y", "4a", 0.2832, 0, 0.25], ["Y", "4a", 0.7816, 0, 0.25], ["Y", "4b", 0.25, 0.2167, 0], ["Y", "4b", 0.25, 0.7176, 0], ["Y", "4c", 0, 0.25, 0.7174], ["Y", "8d", 0.0007, 0.4998, 0.9988], ["O", "8d", 0.0982, 0.1408, 0.8698], ["O", "8d", 0.0996, 0.3608, 0.3718], ["O", "8d", 0.1297, 0.4012, 0.6414], ["O", "8d", 0.1307, 0.0963, 0.139], ["O", "8d", 0.1404, 0.13, 0.5985], ["O", "8d", 0.1423, 0.3706, 0.0979]], "relaxed_in": "r²SCAN", "starting_structure": "a guess, made by putting other elements into another crystal's structure, and relaxing or resizing it with learned potentials"}, "ground_state": {"method": "r²SCAN", "program": "dft", "energy_above_hull_meV_per_atom": 1, "magnetic_order": "ferromagnetic", "kind_of_order_is_decided_in_this_method": false}, "notes_on_the_results": {"notes": ["The zone's boundary is listed only where a wave doubles the cell. The softest mode there has 50% of its kinetic energy on Y, 36% on Gd and 14% on O.", "The forces are those of its calculated ferromagnetic order at 0 K.", "The remaining notes are on the crystal's structure and ground state.", "The magnetic order is undecided, since the lowest states are too close to rank with confidence.", "The gap depends on the order: in r²SCAN and on the same k-points, another state, with opposed spins and no net moment, has a gap that is 0.08 eV wider."]}, "run_times": {"this_property": ["r²SCAN single point, 277 runs (spin-polarised): from 39 s (40 atoms, 32 k-points) to 5.6 min (80 atoms, 16 k-points) on 16 vCPUs, summing to 9.1 h.", "PBEsol single point (40 atoms, 3×3×3 k-mesh, spin-polarised): 86 s on 4 vCPUs (AMD EPYC).", "PBEsol single point (40 atoms, 72 k-points, spin-polarised): 55 s on 16 vCPUs (AMD EPYC).", "PBEsol relaxation (40 atoms, 3×3×3 k-mesh, spin-polarised, 6 steps): 43 s on 16 vCPUs (AMD EPYC).", "PBEsol single point with band energies, 2 runs (40 atoms, 72 k-points, spin-polarised): 66 s (bands at 15 k-points) and 1.7 min (bands at 37 k-points) on 16 vCPUs (AMD EPYC).", "PBEsol DFPT permittivity and Born charges with their ground state (40 atoms, 3×3×3 k-mesh, spin-polarised): 12 min on 16 vCPUs (AMD EPYC).", "phonopy, phonon spectrum and thermal properties from given force constants (40 atoms): 9 s on 4 vCPUs (AMD EPYC).", "phonopy, phonon density of states from given force constants (40 atoms): 4 s on 4 vCPUs (AMD EPYC).", "phonopy, phonon dispersion from given force constants (40 atoms): 2 s on 4 vCPUs (AMD EPYC).", "Together these used 150 vCPU-hours."]}}